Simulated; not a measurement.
{"material": "Pnma LaAsTe(001) on Amm2 BaTiO₃(100)", "family": "junctions of semiconductors and insulators", "design": {"substrate": "BaTiO3 Amm2", "film": "LaAsTe", "fit": 1}, "method": "One abrupt interface between two stoichiometric slabs in vacuum, at 0 K, with the film strained to the substrate. Indices are on the axes of each space group's standard setting. Each crystal was relaxed beforehand in r²SCAN+rVV10 in VASP. The learned potential PET-MAD ranked its faces and endings, and with D3 chose the arrangement, and but for magnetic metals and some other magnets set the film's thinning and inner displacements and each slab's far face, which DFT holds as they are. r²SCAN+rVV10 in our DFT code (PAW, 480 eV, dipole correction) relaxed up to 6 Å on each side of the interface, and the same atoms of each slab alone, for up to three pairs of endings. The values are those of the pair with the highest work of separation less the cost of its two cuts, which is the potential's less what the bare slabs gain in DFT. Band edges are those of the unstrained bulk crystals in HSE06, plus any spin–orbit shift from r²SCAN in VASP, lined up by the atoms' potentials in each slab's middle, and followed to the interface along any field there.", "check_against_measurements": {"summary": "The valence offsets were compared with published measurements on 103 pairs, whatever face was measured, and the conduction offsets on 40, many of them derived from measured gaps. They were 0.91 and 0.93 eV off (root mean square). Half of the valence offsets were within 0.38 eV, but 19 missed by over 1 eV, and the worst by 3.9 eV. Sorted afterwards, those with a face that is said to be made neutral by a partly filled plane, or with a warning of a field, did no better than predicting no change, and those with a gap of over 6 eV were about 1.2 eV off. The work and the dipole are unchecked. About a fifth of the library was added after this comparison: most of its magnets, ordered alloys and semimetals, every crystal of over 24 atoms, and those with Pr, Nd or a noble gas.", "properties": {"valence offset": {"bar": "missed, with a mean error in a change of 0.92 eV, against a bar of 0.35 and 1.76 for predicting no change", "least_change_taken_as_resolved": "0.95 eV"}, "conduction offset": {"bar": "missed, with a mean error in a change of 0.70 eV, against a bar of 0.35 and 1.42 for predicting no change", "least_change_taken_as_resolved": "0.95 eV"}}}, "warnings": ["Spin–orbit coupling may close or invert LaAsTe's gap, which these edges don't allow for, so they may be out by a few tenths of an eV.", "Nothing tests how far the two crystals would react in time, or whether this interface could be grown. Other faces, endings or oxygen contents can give very different values."], "caution": "Some of these results are doubtful; see the notes after them.", "substrate": {"formula": "BaTiO3", "space_group": "Amm2", "lattice_lengths_A": [3.972, 5.668, 5.683], "face": "(100)", "cells_in_the_ending": 1, "outer_planes_before_relaxing": "TiO₂, BaO at 2.0 Å", "on_the_relaxed_bare_face": "each element's outermost atom lies at a depth of 0.0 Å for O, 0.1 Å for Ti and 1.9 Å for Ba", "hse06_gap_eV": 3.52, "r2scan_rvv10_gap_without_spin_orbit_coupling_eV": 2.44, "spin_orbit_coupling_included": true, "bare_ionisation_energy_eV": 7.5, "bare_electron_affinity_eV": 3.99}, "film": {"formula": "LaAsTe", "space_group": "Pnma", "lattice_lengths_A": [7.898, 4.183, 10.36], "face": "(001)", "cells_in_the_ending": 1, "outer_planes_before_relaxing": "LaTe, As at 1.2 Å, As at 2.0 Å", "on_the_relaxed_bare_face": "each element's outermost atom lies at a depth of 0.0 Å for Te, 0.5 Å for La and 1.2 Å for As", "note": "The lattice lengths are the unstrained crystal's, and the bare levels the strained film's.", "hse06_gap_eV": 0.46, "r2scan_rvv10_gap_without_spin_orbit_coupling_eV": 0.27, "spin_orbit_coupling_included": true, "bare_ionisation_energy_eV": 4.13, "bare_electron_affinity_eV": 3.68}, "fit": "1 cell of LaAsTe(001) on 2 of BaTiO₃(100), with [010] along [011], in 32.2 Å² and 80 atoms; the film is strained by +1.6% and −4.1% in the plane and +0.8% along its normal", "values": {"valence_offset_eV": 3.34, "conduction_offset_eV": 0.28, "work_of_separation_J_per_m2": 1.53, "shortest_distance_across_A": 2.48, "interface_dipole_eV": -0.03, "alignment": "staggered (type II), with the lower conduction edge in BaTiO₃ and the higher valence edge in LaAsTe"}, "standard_errors": {"valence_offset_eV": 0.2, "conduction_offset_eV": 0.2, "interface_dipole_eV": 0.2}, "definitions": {"valence_offset_eV": "The film's valence edge less the substrate's.", "conduction_offset_eV": "The film's conduction edge less the substrate's.", "work_of_separation_J_per_m2": "The energy to part the interface into two relaxed slabs, with the film still strained.", "shortest_distance_across_A": "The shortest distance between an atom of the substrate and one of the film.", "interface_dipole_eV": "How far joining raises the film's levels against the substrate's, from where a common vacuum level puts them.", "standard_errors": "Rough allowances for tied endings, a field in a slab, charge in r²SCAN's bands or a semimetal's gap on the k-mesh. They aren't statistical, and leave out the method's own error."}, "search": ["the learned potential PET-MAD, with D3's dispersion, relaxed 32 placings of 2 pairs of endings, and has a work of separation of 1.73 J/m² for this one", "BaTiO₃ ends, before relaxing and in one cell of its face, in TiO₂, BaO at 2.0 Å", "LaAsTe ends, before relaxing and in one cell of its face, in LaTe, As at 1.2 Å, As at 2.0 Å"], "other_endings": ["in the same DFT with BaTiO₃ ending in BaO, TiO₂ at 2.0 Å, which ranks 0.67 J/m² behind: valence offset +3.18 eV, conduction offset +0.12 eV, dipole +3.40 eV and work of separation 0.85 J/m², with a bare ionisation energy of 3.91 eV for BaTiO₃ and La–O nearest across (its joined cell's furthest atom, of O, moved 0.65 Å; less sure, for charge in r²SCAN's own bands and the start of a reaction or of mixing)"], "bonding": "shortest distance across 2.48 Å (La–O, the film's atom first); contacts within 1.17 times their covalent radii and 0.7 Å of both atoms' shortest: La–O 12.4 per nm² at 2.48–2.74 Å, Te–Ti 3.1 per nm² at 2.62 Å", "structure": {"cell_A": [[4.013, 0.0, 0.0], [0.021, 8.027, 0.0], [0.0, 0.0, 57.6]], "symbols": "Ba O Ti O O Ba O Ti O O Ba O Ti O O Ba O Ti O O Ba O Ti O O Ba O Ti O O Ba O Ti O O Ba O Ti O O Ba O Ti O O Ba O Ti O O La Te As As Te La La Te As As Te La La Te As As Te La La Te As As Te La La Te As As Te La", "substrate_atoms": 50, "positions_from_the_learned_potential_A": [[0.03, 8.02, 6.62], [2.07, 2.06, 6.57], [1.98, 1.97, 8.46], [2.05, 0.07, 8.47], [0.07, 2.05, 8.47], [0.01, 0.0, 10.51], [2.07, 2.06, 10.5], [1.97, 1.97, 12.47], [2.06, 0.08, 12.47], [0.09, 2.06, 12.47], [0.01, 0.01, 14.46], [2.07, 2.06, 14.46], [1.97, 1.97, 16.44], [2.06, 0.08, 16.44], [0.09, 2.06, 16.44], [0.01, 0.01, 18.43], [2.07, 2.06, 18.43], [1.98, 1.98, 20.39], [2.06, 0.07, 20.44], [0.1, 2.06, 20.42], [0.01, 0.05, 22.38], [2.09, 2.12, 22.41], [1.97, 1.87, 24.41], [2.06, 0.04, 24.26], [0.15, 2.22, 24.4], [0.02, 4.01, 6.62], [2.08, 6.08, 6.57], [1.99, 5.99, 8.46], [2.06, 4.08, 8.47], [0.08, 6.06, 8.47], [0.02, 4.02, 10.51], [2.08, 6.08, 10.5], [1.98, 5.98, 12.47], [2.07, 4.09, 12.47], [0.1, 6.07, 12.47], [0.02, 4.02, 14.46], [2.08, 6.08, 14.46], [1.98, 5.98, 16.44], [2.07, 4.09, 16.44], [0.1, 6.07, 16.44], [0.02, 4.02, 18.43], [2.08, 6.08, 18.43], [1.98, 5.99, 20.33], [2.07, 4.11, 20.41], [0.11, 6.08, 20.43], [0.03, 4.01, 22.4], [2.08, 5.99, 22.45], [1.98, 6.13, 24.26], [2.13, 4.3, 24.89], [0.13, 6.03, 24.46], [2.14, 0.57, 50.45], [0.13, 2.81, 51.03], [2.15, 5.55, 49.82], [0.15, 6.81, 48.85], [2.14, 1.51, 47.5], [0.14, 3.97, 47.75], [0.15, 7.91, 45.64], [2.15, 5.39, 45.61], [0.14, 2.75, 44.46], [2.14, 1.47, 43.59], [0.15, 6.87, 42.44], [2.15, 4.34, 42.42], [2.14, 0.33, 40.41], [0.14, 2.86, 40.38], [2.15, 5.48, 39.24], [0.15, 6.77, 38.37], [2.14, 1.37, 37.22], [0.14, 3.9, 37.2], [0.15, 7.91, 35.19], [2.15, 5.39, 35.16], [0.14, 2.75, 34.01], [2.14, 1.47, 33.15], [0.15, 6.87, 32.0], [2.15, 4.34, 31.98], [2.14, 0.34, 29.98], [0.14, 2.91, 29.98], [2.15, 5.52, 28.65], [0.15, 6.93, 27.89], [2.14, 1.69, 27.07], [0.1, 4.15, 26.35]], "relaxed_positions_A": [[0.03, 8.02, 6.62], [2.07, 2.06, 6.57], [1.98, 1.97, 8.46], [2.05, 0.07, 8.47], [0.07, 2.05, 8.47], [0.01, 0.0, 10.51], [2.07, 2.06, 10.5], [1.97, 1.97, 12.47], [2.06, 0.08, 12.47], [0.09, 2.06, 12.47], [0.01, 0.01, 14.46], [2.07, 2.06, 14.46], [1.97, 1.97, 16.44], [2.06, 0.08, 16.44], [0.09, 2.06, 16.44], [0.01, 0.01, 18.43], [2.07, 2.06, 18.43], [1.97, 1.97, 20.43], [2.06, 0.07, 20.45], [0.09, 2.06, 20.41], [0.01, 0.06, 22.4], [2.07, 2.11, 22.38], [2.03, 1.86, 24.47], [2.06, 0.04, 24.24], [0.1, 2.23, 24.4], [0.02, 4.01, 6.62], [2.08, 6.08, 6.57], [1.99, 5.99, 8.46], [2.06, 4.08, 8.47], [0.08, 6.06, 8.47], [0.02, 4.02, 10.51], [2.08, 6.08, 10.5], [1.98, 5.98, 12.47], [2.07, 4.09, 12.47], [0.1, 6.07, 12.47], [0.02, 4.02, 14.46], [2.08, 6.08, 14.46], [1.98, 5.98, 16.44], [2.07, 4.09, 16.44], [0.1, 6.07, 16.44], [0.02, 4.02, 18.43], [2.08, 6.08, 18.43], [1.99, 5.98, 20.36], [2.07, 4.11, 20.41], [0.1, 6.08, 20.43], [0.02, 4.0, 22.42], [2.07, 5.98, 22.46], [1.96, 6.12, 24.28], [2.12, 4.3, 24.9], [0.13, 6.03, 24.45], [2.08, 0.54, 50.47], [0.07, 2.79, 51.05], [2.09, 5.52, 49.84], [0.09, 6.78, 48.87], [2.08, 1.49, 47.52], [0.08, 3.95, 47.77], [0.09, 7.89, 45.65], [2.09, 5.36, 45.63], [0.08, 2.73, 44.48], [2.08, 1.44, 43.61], [0.09, 6.84, 42.46], [2.09, 4.32, 42.44], [2.08, 0.31, 40.43], [0.08, 2.83, 40.4], [2.09, 5.46, 39.26], [0.09, 6.74, 38.39], [2.08, 1.35, 37.24], [0.08, 3.87, 37.21], [0.09, 7.89, 35.21], [2.09, 5.36, 35.18], [0.08, 2.73, 34.03], [2.08, 1.44, 33.16], [0.09, 6.84, 32.02], [2.09, 4.32, 32.0], [2.08, 0.32, 30.03], [0.08, 2.93, 29.92], [2.1, 5.44, 28.69], [0.09, 6.9, 27.92], [2.09, 1.6, 27.07], [0.08, 4.09, 26.38]], "largest_force_eV_per_A": 0.066}, "notes_on_the_results": {"warnings": ["The slab of BaTiO₃ carries a field, by which its levels are put 0.21 eV lower at the interface than in its middle. The values are less sure for that.", "In r²SCAN's narrower gaps the two crystals' bands overlap, so charge that passes between them may make the offsets too small.", "The crystals have begun to react or mix, and the values include that. These atoms have lost at least half of their shortest bonds to their own crystal, and are bonded to the other: 1 O of BaTiO₃ (from Ti to La)."]}, "run_times": ["structure search with the learned potential PET-MAD and D3 (80 atoms): 206 s on 16 vCPUs (AMD EPYC).", "r²SCAN+rVV10 potentials and edges of a bulk crystal in our DFT code, 2 runs (5 to 12 atoms): 10 to 17 s each on 16 vCPUs (Intel Xeon).", "HSE06 band edges of a bulk crystal in our DFT code, 2 runs (5 to 12 atoms): 19 to 24 s each on 16 vCPUs (AMD EPYC, Intel Xeon).", "r²SCAN+rVV10 relaxation of a slab in our DFT code, 5 runs (30 to 80 atoms): 42 to 502 s each on 16 vCPUs (Intel Xeon).", "r²SCAN+rVV10 single point of a slab in our DFT code, 5 runs (30 to 80 atoms): 35 to 204 s each on 16 vCPUs (AMD EPYC, Intel Xeon)."]}